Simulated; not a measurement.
{"property": "nucleation of a metal on a surface: a small cluster, flat against heaped", "metal": "Pt", "atoms": 3, "substrate": "monolayer WSe₂", "series": ["Pt clusters on monolayer WSe₂, by the number of atoms", "Clusters of 3 atoms on monolayer WSe₂, by the metal", "Clusters of 3 Pt atoms, by the substrate"], "slab": "It's one free-standing layer. Its cell has 48 atoms.", "method": "Plane-wave PAW DFT, with a dipole correction, a 2×2 k-mesh and 0.03 eV of Gaussian smearing, from which the energies are extrapolated to none. r²SCAN+rVV10 (cutoff 570 eV) chose the structures. PBEsol (420 eV) and rev-vdW-DF2 (420 eV) relaxed those again wherever they give a value, with no wider search. Each of these has its own lattice constant. In the DFT code each final energy had a search for lower electronic states with collinear spins, which doesn't try every magnetic order. There is no spin–orbit, zero-point or thermal term, and no vibrations were calculated. The free atom is in each method's lowest state, which needn't be the real atom's.", "search": "The learned potentials PET-MAD-S v1.6.0 and PET-OMat-S v1.0.0 (with D3) and a third one relaxed 370 random, grown and altered starts, and any that split or came within 4.3 Å of its periodic image was dropped. r²SCAN+rVV10 at 450 eV on a 1×1 k-mesh shifted off Γ began to relax 18 of their low structures, and went on with 4, of which 3 had the full settings. A potential also chose some of the relaxations' steps, but every structure here ends on DFT's own forces (at most 0.06 eV/Å, or 0.08 in the other relaxed methods).", "definitions": "A cluster is heaped if an atom sits on top of others, or stands over 1.2 Å above one and clearly further from the slab, so an upright one counts. Any other is called flat, and can be tilted, puckered or even three-dimensional. Either may be a saddle. One under which a bond of the slab has parted counts apart, as reacted. Reactions, alloying and defects weren't searched for. But for their difference, the energies are of the lower of flat and heaped, and a positive binding is a gain.", "known_errors": "This method missed our own marks against measurements. In r²SCAN+rVV10, dimers' binding on metals had a median error of 47% (0.09 eV; always guessing the measured median gives 34%), too strong in 6 of 14, with the right sign in 10 of 11 changes over 0.1 eV. Lone atoms' binding, nearly all on metals, had a median error of 26% (0.53 eV; always guessing the measured median gives 15%), too strong in 21 of 26, with the right sign in 48 of 62 changes over 0.1 eV. Whether the flat cluster of six is the lower gave the observed wetting in 50 of 59 pairs, and wrongly said 'wets' in 9 and 'does not wet' in 0, while guessing that metals alone are wetted gets 50. No nitride, silica or passivated face was among these. A search of twice the effort from another seed, on 25 random pairs of this sort, ended over 0.1 eV lower for 8 of 129 structures and as much higher for 1 (by at most 1.2 eV, or 11% of that one's binding against free atoms). It found 6 forms that the first hadn't, and missed 3. With a denser mesh (and a metal one layer thicker) or a wider sheet, the binding per atom of 12 clusters of four against free atoms moved by at most 0.09 eV (2%). Heaped less flat moved by at most 0.11 eV (10% of its mean size), but for one case whose new search missed the lowest heap, by 2.0 eV.", "doubts": ["Some of these results are doubtful; see the notes after them."], "energies_eV": {"heaped less flat, for the whole cluster (positive if flat is lower)": {"r²SCAN+rVV10": -0.69, "PBEsol": -0.69, "rev-vdW-DF2": -0.75}, "binding per atom, against lone adatoms": {"r²SCAN+rVV10": 0.8, "PBEsol": 0.59, "rev-vdW-DF2": 0.77}, "binding of the last atom, against a lone adatom": {"r²SCAN+rVV10": 1.95, "PBEsol": 1.51, "rev-vdW-DF2": 1.84}, "energy per atom over the bulk metal": {"r²SCAN+rVV10": 2.64, "PBEsol": 2.65, "rev-vdW-DF2": 2.46}, "binding per atom, against free atoms": {"r²SCAN+rVV10": 3.47, "PBEsol": 3.77, "rev-vdW-DF2": 3.44}}, "agreement_on_the_sign": {"heaped less flat, for the whole cluster (positive if flat is lower)": "all 3 methods agree", "binding per atom, against lone adatoms": "all 3 methods agree"}, "structures_in_r²SCAN+rVV10": {"surface_cell_ang": [[13.2, 0.0], [6.6, 11.43]], "flat": {"shape": "planar", "raised_atoms": 0, "distances_between_neighbours_ang": [2.55, 2.56, 2.56], "each_atom's_nearest_in_the_slab_ang": ["Se 2.34", "Se 2.52", "Se 2.34"], "heights_over_the_clean_slab's_highest_atom_but_H_ang": [2.08, 2.48, 2.08], "largest_move_of_a_slab_atom_but_H_ang": 0.07, "bader_charge_e": -0.25, "atoms'_Hirshfeld_moments_muB": [0.5, 0.8, 0.5], "moment_of_the_cell_muB": 2.0, "highest_filled_and_lowest_empty_level_on_the_mesh_from_the_vacuum_eV": [-5.13, -4.49], "binding_within_the_cluster_lifted_off_and_frozen_eV": 7.2, "binding_of_that_frozen_cluster_to_the_slab_eV": 2.53, "distance_to_its_periodic_image_ang": 10.7, "atoms_from_its_middle_ang": ["Pt -0.01 -1.47 -0.13", "Pt -1.26 0.73 0.27", "Pt 1.27 0.74 -0.13"], "nearest_slab_atoms_ang": ["Se 0.65 -2.32 -2.21", "Se 2.33 0.60 -2.21", "Se -1.04 0.60 -2.24"]}, "heaped": {"shape": "planar", "raised_atoms": 1, "distances_between_neighbours_ang": [2.44, 2.46, 2.46], "each_atom's_nearest_in_the_slab_ang": ["Se 2.37", "Se 4.76", "Se 2.37"], "heights_over_the_clean_slab's_highest_atom_but_H_ang": [2.28, 4.41, 2.28], "largest_move_of_a_slab_atom_but_H_ang": 0.05, "bader_charge_e": -0.17, "atoms'_Hirshfeld_moments_muB": [0.0, 0.0, 0.0], "moment_of_the_cell_muB": 0.0, "highest_filled_and_lowest_empty_level_on_the_mesh_from_the_vacuum_eV": [-5.07, -4.6], "binding_within_the_cluster_lifted_off_and_frozen_eV": 7.45, "binding_of_that_frozen_cluster_to_the_slab_eV": 2.97, "distance_to_its_periodic_image_ang": 10.8, "atoms_from_its_middle_ang": ["Pt 0.60 -1.06 -0.71", "Pt 0.01 0.01 1.42", "Pt -0.62 1.05 -0.71"], "nearest_slab_atoms_ang": ["Se 0.79 -1.46 -3.03", "Se -0.87 1.41 -3.03"]}}, "lone_adatom": {"binding_against_the_free_atom_eV": {"r²SCAN+rVV10": 2.67, "PBEsol": 3.18, "rev-vdW-DF2": 2.67}, "in_r²SCAN+rVV10": {"each_atom's_nearest_in_the_slab_ang": ["Se 2.39, Se 2.39, Se 2.39"], "heights_over_the_clean_slab's_highest_atom_but_H_ang": [1.21], "largest_move_of_a_slab_atom_but_H_ang": 0.21, "bader_charge_e": -0.17, "atoms'_Hirshfeld_moments_muB": [0.0], "moment_of_the_cell_muB": 0.0, "highest_filled_and_lowest_empty_level_on_the_mesh_from_the_vacuum_eV": [-5.28, -3.66]}}, "free_atom's_unpaired_electrons": {"r²SCAN+rVV10": 2.0, "PBEsol": 2.0, "rev-vdW-DF2": 2.0, "HSE06+D3(BJ)": 2.0}, "bulk_metal_cohesive_energy_eV": {"r²SCAN+rVV10": 6.11, "PBEsol": 6.41, "rev-vdW-DF2": 5.9}, "clean_slab_in_r²SCAN+rVV10": {"band_edges_from_the_vacuum_on_a_3x3_mesh_through_Gamma_eV": [-5.35, -3.64]}, "other_runs": "Those of the lone adatom, the clean slab and the other references are in this pair's record of two atoms, and each smaller cluster's in its own.", "notes_on_the_results": {"doubts": ["The program questioned the state or energy of the heaped cluster in rev-vdW-DF2 (uncompensated_moments), the free atom in PBEsol (fractionally_occupied_shell) and the free atom in rev-vdW-DF2 (fractionally_occupied_shell)."]}, "run_times": ["relaxations with a learned potential, and not DFT, 4 runs (51 atoms): 1 to 11 s each on one shared H100.", "search for a cluster's structures on the learned potential PET-MAD-S v1.6.0 (51 atoms): 200 s on 8 vCPUs (AMD EPYC).", "search for a cluster's structures on the learned potential PET-OMat-S v1.0.0 (51 atoms): 193 s on 8 vCPUs (AMD EPYC).", "r²SCAN+rVV10 points of a first look at a cluster, in the DFT code, 9 runs (51 atoms): 113 to 241 s each on 8 vCPUs (AMD EPYC, Intel Xeon).", "r²SCAN+rVV10 points of a first look at a cluster (first steps chosen on PET-MAD-S v1.6.0, corrected to them), in the DFT code, 5 runs (51 atoms): 160 to 342 s each on 8 vCPUs (AMD EPYC).", "r²SCAN+rVV10 points of a first look at a cluster (first steps chosen on PET-OMat-S v1.0.0, corrected to them), in the DFT code, 4 runs (51 atoms): 136 to 262 s each on 8 vCPUs (AMD EPYC).", "r²SCAN+rVV10 points that relax a cluster, in the DFT code, 2 runs (51 atoms): 51 to 59 s each on 8 vCPUs (AMD EPYC).", "r²SCAN+rVV10 points that relax a cluster (first steps chosen on PET-MAD-S v1.6.0, corrected to them), in the DFT code (51 atoms): 219 s on 8 vCPUs (AMD EPYC).", "r²SCAN+rVV10 points that relax a cluster (first steps chosen on PET-OMat-S v1.0.0, corrected to them), in the DFT code (51 atoms): 56 s on 8 vCPUs (AMD EPYC).", "r²SCAN+rVV10 points that relax a cluster, with the search for lower states, in the DFT code, 2 runs (51 atoms): 661 to 1,880 s each on 16 vCPUs (AMD EPYC).", "r²SCAN+rVV10 points that relax a cluster, with the search for lower states (first steps chosen on PET-MAD-S v1.6.0, corrected to them), in the DFT code (51 atoms): 1,526 s on 16 vCPUs (AMD EPYC).", "PBEsol points that relax a cluster, with the search for lower states, in the DFT code, 2 runs (51 atoms): 262 to 332 s each on 16 vCPUs (AMD EPYC).", "rev-vdW-DF2 points that relax a cluster, with the search for lower states, in the DFT code, 2 runs (51 atoms): 268 to 506 s each on 16 vCPUs (AMD EPYC).", "r²SCAN+rVV10 single points of a cluster lifted off its slab, with the search for lower states, in the DFT code, 2 runs (3 atoms): 233 to 289 s each on 8 vCPUs (AMD EPYC)."]}